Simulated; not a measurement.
{"series": "Adsorption of the compounds MCp2 on hydroxylated α-Al₂O₃(0001), with 15.3 bridging OH per nm²", "what_changes": "the central atom M", "about": "These values are gathered from the members' own records, and the series may have further members that aren't given here. A pair of members is compared in the methods that have both. The methods disagree on it if two put it in opposite orders, each by more than any stated margin, and it's otherwise too close to tell if one is within that margin. Signs are counted likewise. A percentage is null where the mean size is within the margin. Agreement between methods doesn't show that they're right.", "quantities": [{"quantity": "adsorption energy, in eV", "methods_and_checks": ["Plane-wave PAW DFT, with one adsorbate in a periodic slab's cell. A learned potential proposed the poses, r²SCAN+rVV10 relaxed the best, and the other functionals took its lowest structure, which they relaxed again on metals and left as it was elsewhere, so another form may be lower in them. Each value is for the lowest structure found in which the adsorbate stays whole, counted from the clean slab and the free adsorbate, and is negative for binding. A member that reacted in every start, or in effect in its lowest structure, is missing. Reactions weren't searched for and no barrier was calculated, so a member with no remark on a lower product may be only metastable too. Members can also differ in their cell, as each one's coverage shows, and unlike surfaces in their slab's thickness and in how fully they're ended."], "members": [{"member": "MgCp2", "note": "0.7 per nm²; Mg bonded to the surface's O at 2.08 Å, with 7 Mg–C bonds much stretched; its class is unchecked against measurements; its own record has a doubt", "r²SCAN+rVV10": -1.16, "rev-vdW-DF2": -1.12, "RPBE-D3": -1.44, "HSE06-D3": -1.44, "ωB97M-V": -1.12}, {"member": "VCp2", "note": "0.7 per nm²; no bond to the surface; its class is unchecked against measurements", "r²SCAN+rVV10": -0.78, "rev-vdW-DF2": -0.67, "RPBE-D3": -0.84, "HSE06-D3": -0.89, "ωB97M-V": -0.84}, {"member": "CrCp2", "note": "0.7 per nm²; no bond to the surface; its class is unchecked against measurements", "r²SCAN+rVV10": -0.79, "rev-vdW-DF2": -0.67, "RPBE-D3": -0.82, "HSE06-D3": -0.87, "ωB97M-V": -0.85}, {"member": "MnCp2", "note": "0.7 per nm²; no bond to the surface; its class is unchecked against measurements. ", "r²SCAN+rVV10": -0.74, "rev-vdW-DF2": -0.63, "RPBE-D3": -0.75, "HSE06-D3": -0.8, "ωB97M-V": -0.81}, {"member": "FeCp2", "note": "0.7 per nm²; no bond to the surface; its class is unchecked against measurements", "r²SCAN+rVV10": -0.72, "rev-vdW-DF2": -0.62, "RPBE-D3": -0.77, "HSE06-D3": -0.81, "ωB97M-V": -0.8}, {"member": "CoCp2", "note": "0.7 per nm²; no bond to the surface; its class is unchecked against measurements", "r²SCAN+rVV10": -0.75, "rev-vdW-DF2": -0.65, "RPBE-D3": -0.79, "HSE06-D3": -0.83, "ωB97M-V": -0.82}, {"member": "NiCp2", "note": "0.7 per nm²; no bond to the surface; its class is unchecked against measurements", "r²SCAN+rVV10": -0.75, "rev-vdW-DF2": -0.65, "RPBE-D3": -0.79, "HSE06-D3": -0.83, "ωB97M-V": -0.81}, {"member": "SrCp2", "note": "0.7 per nm²; Sr bonded to the surface's O at 2.66 Å; its class is unchecked against measurements", "r²SCAN+rVV10": -1.79, "rev-vdW-DF2": -1.6, "RPBE-D3": -1.72, "HSE06-D3": -1.99, "ωB97M-V": -1.83}, {"member": "RuCp2", "note": "0.7 per nm²; no bond to the surface; its class is unchecked against measurements", "r²SCAN+rVV10": -0.83, "rev-vdW-DF2": -0.7, "RPBE-D3": -0.87, "HSE06-D3": -0.92, "ωB97M-V": -0.9}, {"member": "OsCp2", "note": "0.7 per nm²; no bond to the surface; its class is unchecked against measurements", "r²SCAN+rVV10": -0.85, "rev-vdW-DF2": -0.72, "RPBE-D3": -0.9, "HSE06-D3": -0.96, "ωB97M-V": -0.93}], "agreement": {"margin": 0.05, "all methods": {"on_each_member's_sign": {"agree": 10, "disagree": 0}, "on_each_pair's_order": {"agree": 23, "disagree": 0, "too_close_to_tell": 22}}, "rev-vdW-DF2 against r²SCAN+rVV10": {"on_each_member's_sign": {"agree": 10, "disagree": 0}, "on_each_pair's_order": {"agree": 23, "disagree": 0, "too_close_to_tell": 22}, "mean_difference": 0.113, "mean_absolute_difference_as_percent_of_the_mean_size": 12.3, "mean_absolute_difference_in_changes_between_members_as_percent_of_their_mean_size": 13.3}, "RPBE-D3 against r²SCAN+rVV10": {"on_each_member's_sign": {"agree": 10, "disagree": 0}, "on_each_pair's_order": {"agree": 28, "disagree": 0, "too_close_to_tell": 17}, "mean_difference": -0.053, "mean_absolute_difference_as_percent_of_the_mean_size": 7.3, "mean_absolute_difference_in_changes_between_members_as_percent_of_their_mean_size": 27.3}, "HSE06-D3 against r²SCAN+rVV10": {"on_each_member's_sign": {"agree": 10, "disagree": 0}, "on_each_pair's_order": {"agree": 29, "disagree": 0, "too_close_to_tell": 16}, "mean_difference": -0.118, "mean_absolute_difference_as_percent_of_the_mean_size": 12.9, "mean_absolute_difference_in_changes_between_members_as_percent_of_their_mean_size": 23.0}, "ωB97M-V against r²SCAN+rVV10": {"on_each_member's_sign": {"agree": 10, "disagree": 0}, "on_each_pair's_order": {"agree": 27, "disagree": 0, "too_close_to_tell": 18}, "mean_difference": -0.055, "mean_absolute_difference_as_percent_of_the_mean_size": 6.9, "mean_absolute_difference_in_changes_between_members_as_percent_of_their_mean_size": 10.9}}}]}